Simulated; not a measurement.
{"property": "ideal shear strength", "host": "BAs", "host_structure": "zinc-blende", "load": "shear on (0 0 1) along [1 0 0]", "series": ["Ideal strengths of zinc-blende BAs", "The ideal strength of zinc-blende crystals in shear on (0 0 1) along [1 0 0]"], "definition": "The crystal's (0 0 1) planes, whose normal is z, are sheared evenly towards [1 0 0], which is x, with its atoms and the other five stresses relaxed. The ideal strength is the first peak of the true stress against the engineering strain, along a path that keeps the cell's periodicity and the symmetry that the load leaves. It is an upper bound for a crystal with no defects, and real ones usually fail far below it.", "method": "r²SCAN, PBEsol and RPBE each relaxed the crystal and followed its own path, in VASP 6.6.1 (a patched build), in a cell of 2 atoms with 10,648 k-points and Gaussian smearing of 0.1 eV. All values are from plane waves to 600 eV and the PAW datasets B_GW and As_d. Stresses were corrected for the basis's Pulay stress. An optimiser of ours relaxed whatever the load's symmetry leaves free, until what was left should change the stress by about 1% or 0.02 GPa, though a point, even the peak, can be some 6% high where the crystal is about to give way. The highest point was then nudged, within that symmetry, and relaxed again more tightly. A fall of under 2% or 0.03 GPa isn't counted as a peak. The peak is the highest calculated point, so its strain can be off by half a step, and its stress can be about 2% low. HSE06 is a single point at r²SCAN's peak, on 216 k-points. Its stress is the slope of its energy along that path, with r²SCAN's change to the finer mesh added, so it only estimates its own peak. The runs had no spin, and at the highest stress a start from parallel moments found no lower state. r²SCAN's path was tested near its highest stress, and further back if it was unstable there. The test took the phonons by finite displacements (Phonopy), at the 16 wavevectors of a supercell of 32 atoms with 96 k-points, and long waves in every direction from the elastic constants under that stress. It misses instabilities at other wavevectors, and any that has healed by that strain. Wavevectors are in the conventional cell's reciprocal vectors. Gaps are those on the k-mesh. There is no spin–orbit coupling, zero-point motion or temperature.", "known_errors": "On the cases calculated so far, the main method missed its check against published measurements, most of them taken from abstracts or at second hand: a crystal's lowest limit in shear differed from the stress at an indenter's first pop-in by 38% (1.9 GPa) at the median of 22 crystals, and was the higher in 12, and the order was right in 83% of the pairs whose measurements differ by over 30%. In a sample of cases, a finer k-mesh with less smearing moved most peaks by under 1%, but several metals' by up to 7%. Where a curve pauses, the mesh can also decide whether that pause counts as the first peak, and so change the value severalfold. Single points in a second code, our DFT code, on the same structures gave most peak stresses within 2%, and all over 1 GPa within 6%. Where PBEsol's peak was estimated in the same way as HSE06's, as a test, it missed that functional's own by 1% at the median, but by over 10% in a few cases.", "doubts": ["Some of these results are doubtful; see the notes after them."], "peak_stress_GPa": {"r2SCAN": 38.0, "PBEsol": 33.6, "RPBE": 33.3, "HSE06": 40.2}, "agreement": "The methods span 6.9 GPa, or 19% of their mean size.", "strain_at_the_peak_percent": {"r2SCAN": 37.2, "PBEsol": 35.0, "RPBE": 35.0}, "how_the_path_ends": {"r2SCAN, PBEsol and RPBE": "The stress passes through a smooth peak."}, "earlier_instability": "In r²SCAN no tested phonon or long wave is clearly unstable at a strain of 35.0%, where the stress is 99% of its highest.", "peak_stress_over_modulus_under_this_load_r2SCAN": 0.243, "unstrained_crystal": {"space_group": "F-43m (216)", "conventional_cell_to_which_the_indices_refer": {"r2SCAN": {"a_ang": 4.786}, "PBEsol": {"a_ang": 4.767}, "RPBE": {"a_ang": 4.839}}, "modulus_under_this_load_from_the_elastic_constants_r2SCAN_GPa": 157, "the_same_from_a_parabola_through_the_path's_first_three_points_r2SCAN_GPa": 157, "structure_r2SCAN": {"cell_ang": [[0.0, 2.393, 2.393], [2.393, 0.0, 2.393], [2.393, 2.393, 0.0]], "atoms_ang": ["B 0.000 0.000 0.000", "As 1.196 1.196 1.196"]}}, "path_r2SCAN": {"columns": ["strain_percent", "stress_GPa", "energy_meV_per_atom", "volume_change_percent", "strain_along_z_percent", "the_B–As_bond_that_stretches_most_ang", "gap_eV"], "rows": ["0.0 | 0.0 | 0.0 | 0.0 | 0.0 | 2.072 | 1.37", "1.4 | 2.19 | 1.3 | 0.0 | 0.0 | 2.079 | 1.29", "3.5 | 5.47 | 8.2 | 0.1 | 0.1 | 2.09 | 1.11", "7.0 | 10.8 | 32.6 | 0.3 | 0.5 | 2.109 | 0.61", "10.5 | 16.0 | 72.6 | 0.6 | 1.0 | 2.13 | 0.12", "14.0 | 20.6 | 127.3 | 1.2 | 1.7 | 2.153 | 0.0", "17.5 | 24.6 | 194.6 | 1.6 | 2.5 | 2.174 | 0.0", "21.0 | 28.1 | 272.9 | 1.8 | 3.3 | 2.193 | 0.0", "24.5 | 31.4 | 360.3 | 2.4 | 4.0 | 2.217 | 0.0", "28.0 | 34.1 | 456.2 | 2.8 | 4.9 | 2.24 | 0.0", "31.5 | 36.4 | 558.6 | 3.2 | 5.6 | 2.263 | 0.0", "35.0 | 37.8 | 666.4 | 3.7 | 6.5 | 2.287 | 0.0", "37.2 | 38.0 | 736.4 | 3.6 | 6.7 | 2.294 | 0.0", "38.5 | 37.9 | 778.1 | 3.6 | 6.8 | 2.299 | 0.0", "40.2 | 37.4 | 834.6 | 3.4 | 6.7 | 2.303 | 0.0", "42.0 | 35.9 | 892.1 | 2.3 | 5.7 | 2.292 | 0.0"]}, "tests_of_stability_r2SCAN": {"columns": ["strain_percent", "lowest_phonon", "stiffness_of_the_softest_long_wave_GPa"], "rows": ["35.0 | 3.61 THz at q = (0.5, 0.5, 0) | 0.2"]}, "path_PBEsol_strain_percent_and_stress_GPa": "0.0 0.0; 1.4 2.1; 3.5 5.25; 7.0 10.4; 10.5 15.3; 14.0 19.5; 17.5 23.2; 21.0 26.5; 24.5 29.2; 28.0 31.7; 31.5 33.4; 35.0 33.6; 38.5 32.9", "path_RPBE_strain_percent_and_stress_GPa": "0.0 0.0; 1.4 1.98; 3.5 4.92; 7.0 9.77; 10.5 14.4; 14.0 18.7; 17.5 22.3; 21.0 25.4; 24.5 28.1; 28.0 30.5; 31.5 32.4; 35.0 33.3; 38.5 33.1; 42.0 30.7", "at_the_highest_stress_r2SCAN": {"space_group": "C2 (5)", "stresses_xx_yy_zz_yz_xz_xy_GPa_tension_positive": [0.0, 0.0, 0.0, 0.0, 38.0, 0.0], "bonds_in_the_cell_with_their_lengths_unstrained_and_here_ang": ["2 B–As: 2.07 to 2.29", "2 B–As: 2.07 to 2.01"], "structure": {"cell_ang": [[0.89, 2.317, 2.553], [3.29, 0.0, 2.553], [2.4, 2.317, 0.0]], "atoms_ang": ["B 0.000 0.098 0.000", "As 1.645 1.061 1.276"]}}, "gaps_there_on_HSE06's_mesh_eV": {"HSE06": 0.0, "r2SCAN": 0.0}, "notes_on_the_results": {"doubts": ["HSE06's estimate is rough, since on its coarser k-mesh the same estimate of r²SCAN's own stress is 9% off."]}, "run_times": ["r²SCAN relaxation of the crystal, in VASP (2 atoms): 215 s on 16 vCPUs (AMD EPYC).", "r²SCAN relaxations along the path, in VASP, 4 runs (2 atoms): 1,205 to 1,499 s each on 16 vCPUs (AMD EPYC).", "r²SCAN single point at the peak, and a trial of moments, in VASP (2 atoms): 736 s on 16 vCPUs (Intel Xeon).", "HSE06 single point at the peak, in VASP (2 atoms): 233 s on 32 vCPUs (AMD EPYC).", "r²SCAN single point at the peak, in VASP (2 atoms): 16 s on 16 vCPUs (AMD EPYC).", "r²SCAN phonons and stiffness of the unstrained crystal, in VASP (32 atoms): 1,911 s on 32 vCPUs (AMD EPYC).", "r²SCAN phonons and stiffness of the strained crystal, in VASP (32 atoms): 5,663 s on 32 vCPUs (Intel Xeon).", "PBEsol relaxation of the crystal, in VASP (2 atoms): 19 s on 16 vCPUs (Intel Xeon).", "PBEsol relaxations along the path, in VASP, 2 runs (2 atoms): 253 to 1,203 s each on 16 vCPUs (AMD EPYC, Intel Xeon).", "RPBE relaxation of the crystal, in VASP (2 atoms): 25 s on 16 vCPUs (AMD EPYC).", "RPBE relaxations along the path, in VASP, 2 runs (2 atoms): 253 to 1,278 s each on 16 vCPUs (AMD EPYC)."]}